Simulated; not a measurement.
{"series": "Adsorption of NHx on GaN(10-10), with one F on each top Ga and one H on each top N", "what_changes": "the number of H", "about": "These values are gathered from the members' own records, and the series may have further members that aren't given here. A pair of members is compared in the methods that have both. The methods disagree on it if two put it in opposite orders, each by more than any stated margin, and it's otherwise too close to tell if one is within that margin. Signs are counted likewise. A percentage is null where the mean size is within the margin. Agreement between methods doesn't show that they're right.", "quantities": [{"quantity": "adsorption energy, in eV", "methods_and_checks": ["Plane-wave PAW DFT, with one adsorbate in a periodic slab's cell. A learned potential proposed the poses, r²SCAN+rVV10 relaxed the best, and the other functionals took its lowest structure, which they relaxed again on metals and left as it was elsewhere, so another form may be lower in them. Each value is for the lowest structure found in which the adsorbate stays whole, counted from the clean slab and the free adsorbate, and is negative for binding. A member that reacted in every start, or in effect in its lowest structure, is missing. Reactions weren't searched for and no barrier was calculated, so a member with no remark on a lower product may be only metastable too. Members can also differ in their cell, as each one's coverage shows, and unlike surfaces in their slab's thickness and in how fully they're ended."], "members": [{"member": "N", "note": "1.0 per nm²; N bonded to the surface's Ga at 1.86 Å, with 1 Ga–N bond of the slab opened; the search also met a lower product of a reaction, at -1.91 eV in r²SCAN+rVV10; its class is unchecked against measurements", "r²SCAN+rVV10": -1.03, "rev-vdW-DF2": -1.34, "RPBE-D3": -1.08, "HSE06-D3": -1.07, "ωB97M-V": -0.84}, {"member": "NH2", "note": "1.0 per nm²; hydrogen-bonded; its class is unchecked against measurements", "r²SCAN+rVV10": -0.62, "rev-vdW-DF2": -0.55, "RPBE-D3": -0.53, "HSE06-D3": -0.59, "ωB97M-V": -0.62}, {"member": "NH3", "note": "1.0 per nm²; hydrogen-bonded; its class is unchecked against measurements", "r²SCAN+rVV10": -0.71, "rev-vdW-DF2": -0.65, "RPBE-D3": -0.64, "HSE06-D3": -0.7, "ωB97M-V": -0.67}], "agreement": {"margin": 0.05, "all methods": {"on_each_member's_sign": {"agree": 3, "disagree": 0}, "on_each_pair's_order": {"agree": 2, "disagree": 0, "too_close_to_tell": 1}}, "rev-vdW-DF2 against r²SCAN+rVV10": {"on_each_member's_sign": {"agree": 3, "disagree": 0}, "on_each_pair's_order": {"agree": 3, "disagree": 0}, "mean_difference": -0.06, "mean_absolute_difference_as_percent_of_the_mean_size": 18.6, "mean_absolute_difference_in_changes_between_members_as_percent_of_their_mean_size": 92.7}, "RPBE-D3 against r²SCAN+rVV10": {"on_each_member's_sign": {"agree": 3, "disagree": 0}, "on_each_pair's_order": {"agree": 3, "disagree": 0}, "mean_difference": 0.0367, "mean_absolute_difference_as_percent_of_the_mean_size": 8.9, "mean_absolute_difference_in_changes_between_members_as_percent_of_their_mean_size": 34.1}, "HSE06-D3 against r²SCAN+rVV10": {"on_each_member's_sign": {"agree": 3, "disagree": 0}, "on_each_pair's_order": {"agree": 3, "disagree": 0}, "mean_difference": 0.0, "mean_absolute_difference_as_percent_of_the_mean_size": 3.4, "mean_absolute_difference_in_changes_between_members_as_percent_of_their_mean_size": 17.1}, "ωB97M-V against r²SCAN+rVV10": {"on_each_member's_sign": {"agree": 3, "disagree": 0}, "on_each_pair's_order": {"agree": 2, "disagree": 0, "too_close_to_tell": 1}, "mean_difference": 0.0767, "mean_absolute_difference_as_percent_of_the_mean_size": 9.7, "mean_absolute_difference_in_changes_between_members_as_percent_of_their_mean_size": 46.3}}}]}